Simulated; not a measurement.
{"property": "structure and energy of a dislocation's core", "host": "ZnTe", "host_structure": "zinc-blende", "dislocation": "Lomer edge dislocation", "burgers_vector": "1/2⟨110⟩, 4.32 Å long", "line": "⟨110⟩", "glide_plane": "{001}", "form": "another bonding, which relaxed from the start '6/8 ring' (rings as seen along the line)", "series": "The Lomer edge dislocation by host and by form, and the dislocations of ZnTe.", "cell": "A periodic cell of 280 atoms, 8.6 Å long along the line, has two straight dislocations of opposite sign. Each lies 18 Å from the nearest other, and the cell was strained to cancel its mean stress, except along the line. The two cores are chemically unlike, and can carry opposite charges, which shifts each one's electrostatic potential.", "method": "Plane-wave PAW DFT, at 0 K, with no vibrations or spin–orbit coupling. Every run has a cutoff of 330 eV (the middle of its fade, and below the program's default for many elements), with the DFT code's larger frozen core for Te, and Gaussian smearing of 0.01 eV. r²SCAN relaxed the structures, at its own lattice. The values in HSE06 and a dielectric-dependent r²SCAN hybrid (12.7% exact exchange, which is 1/ε∞ in r²SCAN) are single points on those. Each supercell's energy follows the DFT code's search for lower electronic states, magnetic ones included. Forces are under 0.005 eV/Å on a 1×1×2 k-mesh that is shifted by a quarter step. The final energies and bands are on Γ-centred meshes, of 1×1×6 in r²SCAN, and 1×1×4 in HSE06 and the dielectric-dependent r²SCAN hybrid.", "search": "Classical potentials, fitted to other crystals of this sort or to this one, relaxed 2848 starts from elasticity, some after heating. DFT relaxed 3 of their low or well-known forms. The learned potential PET-MAD then relaxed 320 random leaps from the lowest, and DFT relaxed 3 of its other forms. Only neutral, stoichiometric cells of this period were tried.", "definition": "Energies are for each Å of one dislocation, as the mean of the two. The excess is over the same atoms in the perfect crystal, and depends on this cell. The core's energy is that less the array's anisotropic elastic energy, such that a lone dipole of width d along x has 2 E_core + 2 K ln(d/b). So it depends on the choice of b as the core's radius. The excess volume is the cell's over the crystal's for the same atoms, at the crystal's length along the line. It includes the change that would cancel the relaxation's leftover stress, by linear elasticity. Forms are compared by the core's energy, with r²SCAN's elastic energies in every method.", "known_errors": "This kind of calculation missed its check against measurements. Only 4 of 11 HSE06 level depths were within a factor of 1.5 (median error 61%), and those of partials in CdTe, ZnSe and GaN, which charge each other in these cells, were 680–850% too deep. r²SCAN matched 9 of 11 imaged forms, no better than guessing, missing AlN's edge and GaN's mixed core. Two spacings in CdTe were 1% and 11% too wide. Energies and bond lengths are unchecked. For the lowest forms of 12 partials and Lomer dislocations, a cell with 1.8 times the atoms changed the core's energy by 0.005 eV/Å (2%) on average, and the array's HSE06 gap by 0.05 eV (5%). Split and metallic cores can change several times as much. In 19 random cases, twice as many leaps from another seed found a lower form twice, by up to 0.015 eV/Å (4%), and once missed the first search's, by 0.07 eV/Å (12%). In 58 tests of r²SCAN, PBEsol and RPBE on small cells, these settings gave forces within 0.5% of those at 600 eV with the default cores.", "doubts": ["Some of these results are doubtful; see the notes after them."], "excess_energy_eV_per_ang": {"r²SCAN": 0.929, "HSE06": 0.907, "dielectric-dependent r²SCAN hybrid": 0.952}, "in_r²SCAN": {"prefactor_K_eV_per_ang": 0.354, "excess_volume_ang3_per_ang": 7.7, "crystal": {"lattice_ang": {"a": 6.115}, "stiffness_GPa": {"C11": 72, "C12": 39, "C44": 34}}}, "forms": {"energy_over_r²SCAN's_lowest_form_eV_per_ang": {"another bonding, which relaxed from the start '5/7 ring' (rings as seen along the line)": {"r²SCAN": 0.0, "HSE06": 0.0, "dielectric-dependent r²SCAN hybrid": 0.0}}, "caution": "Some of these results are doubtful; see the notes after them.", "notes_on_the_results": {"caution": ["The forms' two cores ended from 22 to 26 Å apart along x. The elastic term makes up for that only roughly: one 60° core of Si differed by 0.06 eV/Å (18%) between 17 and 21 Å."]}}, "Kohn_Sham_levels": {"about": "In eV above the perfect crystal's valence edge, as the potential at the atoms farthest from the cores places it, and at the mesh's k-points. They include the shifts from the array's strain. Where has_gap is false, bands overlap or are partly filled. bands has up to four filled and four empty ones that reach into the gap (in a magnetic cell each is one spin's), each as its lowest and highest level, its filling, and at its end nearest mid-gap its shares within 2.3 bonds of the Zn core and the Te core (where an even spread gives 0.11).", "r²SCAN": {"crystal's_gap": 1.8, "highest_filled_level": 0.21, "lowest_empty_level": 1.26, "has_gap": true}, "HSE06": {"crystal's_gap": 2.24, "highest_filled_level": 0.22, "lowest_empty_level": 1.7, "has_gap": true, "bands": [[-0.13, 0.06, 1.0, 0.07, 0.23], [-0.02, 0.12, 1.0, 0.21, 0.05], [0.07, 0.22, 1.0, 0.01, 0.37], [1.7, 1.88, 0.0, 0.63, 0.05], [1.93, 2.01, 0.0, 0.82, 0.03], [2.04, 2.47, 0.0, 0.49, 0.03]]}, "dielectric-dependent r²SCAN hybrid": {"crystal's_gap": 2.5, "highest_filled_level": 0.22, "lowest_empty_level": 1.9, "has_gap": true}}, "structure_in_r²SCAN": {"about": "z is along the line, and y normal to {001}. The atoms nearest to a core are given as element, x, y and z in Å from its middle, and Löwdin charge in e (less the cell's mean). Atoms count as bonded within 1.2 times the crystal's bond, and like ones that share no unlike neighbour within 1.22 times their covalent radii's sum and 1.4 bonds (1.5 if both lack a neighbour). A core is named after the element of most of its oddly bonded atoms.", "cell_ang": [[22.38, -21.57, -2.03], [21.07, 21.57, 2.12], [0.0, 0.0, 8.65]], "Zn core": {"period_ang": 8.65, "in_8.65_ang_of_line": {"rings_of_3_4_5_or_7_atoms": {"4": 1, "5": 1, "7": 2}, "atoms_without_their_four_usual_neighbours": {"Te bonded to 3 Zn": 2, "Zn bonded to 2 Te and 1 Zn": 2, "Zn bonded to 3 Te": 2}}, "shortest_and_longest_bonds_ang": {"Zn–Te": [2.54, 2.94], "Zn–Zn": [2.38, 2.38]}, "least_and_greatest_bond_angle_deg": [74, 166], "least_and_greatest_Voronoi_volume_percent_over_the_crystal's": [-9.5, 33.7], "electron's_potential_energy_around_it_over_the_far_atoms'_eV": -0.06, "atoms": ["Zn 1.33 0.00 1.21 0.65", "Zn 0.48 2.16 1.75 0.66", "Zn 1.91 -1.46 4.42 0.97", "Zn -0.21 2.55 5.64 0.96", "Te -2.34 1.15 4.44 -1.03", "Te 1.18 -2.43 6.67 -1.00", "Te -2.49 1.06 8.61 -1.04", "Te 1.19 -2.52 2.15 -1.04", "Te 3.83 0.45 4.25 -1.07", "Te 3.86 0.49 0.01 -1.07", "Zn -3.20 2.37 2.12 1.05", "Zn -3.90 -1.02 4.39 1.02", "Zn -1.01 -3.99 6.45 1.02", "Zn -3.40 2.42 6.58 1.04", "Zn -1.21 -4.00 2.18 1.02", "Te 2.16 3.57 6.29 -1.00", "Zn -4.07 -0.96 8.62 1.03", "Te -1.31 4.11 2.13 -1.10", "Te -3.58 -2.48 2.17 -1.03", "Te -3.56 -2.55 6.52 -1.03", "Te 2.51 3.85 2.05 -1.11", "Zn 4.19 1.93 6.46 1.05", "Te -1.71 4.41 6.48 -1.10", "Zn 4.37 2.04 2.06 1.04"]}, "Te core": {"period_ang": 8.65, "in_8.65_ang_of_line": {"rings_of_3_4_5_or_7_atoms": {"5": 2, "7": 2}, "atoms_without_their_four_usual_neighbours": {"Te bonded to 1 Te and 2 Zn": 2, "Te bonded to 3 Zn": 2, "Zn bonded to 3 Te": 2}}, "shortest_and_longest_bonds_ang": {"Zn–Te": [2.49, 3.15], "Te–Te": [2.81, 2.81]}, "least_and_greatest_bond_angle_deg": [76, 128], "least_and_greatest_Voronoi_volume_percent_over_the_crystal's": [-7.8, 41.2], "electron's_potential_energy_around_it_over_the_far_atoms'_eV": 0.03, "atoms": ["Te -1.82 0.37 6.49 -1.01", "Te -1.97 0.60 2.17 -1.03", "Te -0.66 -2.56 3.61 -0.52", "Te -0.67 -2.57 0.79 -0.52", "Zn -1.92 1.94 4.39 1.02", "Zn -1.93 1.94 8.60 1.02", "Zn 3.13 -1.58 2.20 1.01", "Zn 3.14 -1.60 6.53 1.02", "Te 0.84 3.43 4.33 -1.02", "Te 0.84 3.43 0.00 -1.02", "Zn 3.28 2.24 4.34 1.03", "Zn 3.28 2.24 0.02 1.03", "Te 3.98 0.75 6.51 -1.03", "Te 4.01 0.75 2.19 -1.04", "Zn -4.20 -0.79 6.50 1.04", "Zn -4.26 -0.73 2.17 1.04", "Te 3.16 -2.96 0.04 -1.05", "Te 3.19 -2.96 4.37 -1.06", "Zn 1.02 -4.43 4.24 1.04", "Zn 1.00 -4.45 0.17 1.04", "Zn -2.76 -4.05 4.23 1.05", "Zn -2.77 -4.06 0.16 1.05"]}}, "notes_on_the_results": {"doubts": ["So whatever happens over about 5 Å from a core may owe more to the cell than to a lone dislocation.", "A harder search, from another seed, found a form whose core energy in r²SCAN is 0.015 eV/Å (4%) below the lowest here."]}, "run_times": ["r²SCAN relaxations of a clean dipole's atoms and cell, in the DFT code, 5 runs (280 atoms): 66 to 191 s each on one H200.", "r²SCAN single point of a clean dipole, with a search for lower electronic states, in the DFT code (280 atoms): 25 s on one H200.", "HSE06 single point of a clean dipole, with a search for lower electronic states, in the DFT code (280 atoms): 56 s on one H100.", "dielectric-dependent r²SCAN hybrid single point of a clean dipole, with a search for lower electronic states, in the DFT code (280 atoms): 76 s on one H200.", "a search for other forms of the cores, with the learned potential PET-MAD, 2 runs (280 atoms): 437 to 529 s each on 16 vCPUs (AMD EPYC).", "r²SCAN single point of the perfect supercell, with a search for lower electronic states, in the DFT code (280 atoms): 26 s on one H200.", "HSE06 single point of the perfect supercell, with a search for lower electronic states, in the DFT code (280 atoms): 36 s on one H200.", "dielectric-dependent r²SCAN hybrid single point of the perfect supercell, with a search for lower electronic states, in the DFT code (280 atoms): 54 s on one H200."]}